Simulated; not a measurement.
{"formula": "Ba7Bi(BO3)6", "space_group": "R-3", "property": "band gap", "method": {"name": "HSE06, without phonons or spin–orbit coupling, but for the values that name the coupling", "program": "dft", "known_error": "We have no test on such magnets, and in our tests on 44 magnetic insulators of 3d metals HSE06 missed the measured gap by 0.7 eV on average."}, "notes": ["Whether the gap is direct is judged in the zone of the magnetic cell, which is twice as large as the crystal's primitive cell and folds its bands.", "That is with the moments along c, and is only an estimate, since a magnet's band edges may be other states in the two methods.", "The remaining notes are on the crystal's structure and ground state.", "r²SCAN can choose the wrong magnetic order, or give one to a crystal that really has none."], "caution": "The crystal's structure or ground state is in some doubt; see the notes after the results.", "structure": {"cell": {"a": 13.221, "c": 9.695}, "sites": [["Ba", "3a", 0, 0, 0], ["Ba", "18f", 0.0353, 0.4639, 0.305], ["Bi", "3b", 0, 0, 0.5], ["B", "18f", 0.0571, 0.1972, 0.2479], ["O", "18f", -0.0055, 0.745, 0.8083], ["O", "18f", 0.034, 0.1658, 0.3887], ["O", "18f", 0.0413, 0.8684, 0.1766]], "relaxed_in": "r²SCAN", "starting_structure": "a guess, made by putting other elements into another crystal's structure, and relaxing or resizing it with learned potentials"}, "values": {"band_gap_eV": 1.07, "gap_type": "indirect", "least_direct_gap_eV": 1.15, "band_gap_with_spin_orbit_eV": 1.08, "sizes_of_the_largest_moments_within_atomic_spheres_μB": {"Bi": 0.11}}, "ground_state": {"method": "r²SCAN", "program": "dft", "energy_above_hull_meV_per_atom": 0, "band_gap_eV": 0.4, "band_gap_with_spin_orbit_eV": 0.41, "magnetic_order": "antiferromagnetic", "kind_of_order_is_decided_in_this_method": false}, "notes_on_the_results": {"notes": ["The gap with spin–orbit coupling is HSE06's, plus the 0.01 eV that the coupling adds to the gap in r²SCAN on this structure.", "The coupling changes the ground state's gap by at most a third, and on average narrows its direct gaps by under a third of the least one, so the bands are taken not to be inverted by it.", "The remaining notes are on the crystal's structure and ground state.", "The magnetic order is undecided, since the lowest states are too close to rank with confidence. Each spin is spread over several atoms or lies between them. The spin density's absolute value adds up to 1.18 μB per formula unit, and the moments within atomic spheres, without their signs, to 0.76. The state that counts as parallel spins has a net moment of 1.00 μB per formula unit.", "The gap depends on the order: in r²SCAN and on the same k-points, another state, with a net moment of 1.0 μB per formula unit, has a gap that is 0.08 eV narrower.", "The ground state's band edges weren't searched for again with spin–orbit coupling, so its gap with that may be too wide.", "By the formula's charges, its Bi has a partly filled s shell, so in the real crystal those ions may split into two valences, and have no moments. In our tests the lowest forms of BaBiO₃, SrBiO₃ and BiO₂ had two Bi sites and no moments."]}, "run_times": {"this_property": ["HSE06 single point (64 atoms, 2×2×2 k-mesh, spin-polarised): 2.2 min on 32 vCPUs (Intel Xeon)."]}}